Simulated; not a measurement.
{"material": "P-3m1 SnS₂(0001) on Pnma BaCO₃(001)", "family": "junctions of semiconductors and insulators", "design": {"substrate": "BaCO3", "film": "SnS2", "fit": 1}, "method": "One abrupt interface between two stoichiometric slabs in vacuum, at 0 K, with the film strained to the substrate. Indices are on the axes of each space group's standard setting. Each crystal was relaxed beforehand in r²SCAN+rVV10 in VASP. The learned potential PET-MAD ranked its faces and endings, and with D3 chose the arrangement, and but for magnetic metals and some other magnets set the film's thinning and inner displacements and each slab's far face, which DFT holds as they are. r²SCAN+rVV10 in our DFT code (PAW, 480 eV, dipole correction) relaxed up to 6 Å on each side of the interface, and the same atoms of each slab alone, for up to three pairs of endings. The values are those of the pair with the highest work of separation less the cost of its two cuts, which is the potential's less what the bare slabs gain in DFT. Band edges are those of the unstrained bulk crystals in HSE06, plus any spin–orbit shift from r²SCAN in VASP, lined up by the atoms' potentials in each slab's middle, and followed to the interface along any field there.", "check_against_measurements": {"summary": "The valence offsets were compared with published measurements on 103 pairs, whatever face was measured, and the conduction offsets on 40, many of them derived from measured gaps. They were 0.91 and 0.93 eV off (root mean square). Half of the valence offsets were within 0.38 eV, but 19 missed by over 1 eV, and the worst by 3.9 eV. Sorted afterwards, those with a face that is said to be made neutral by a partly filled plane, or with a warning of a field, did no better than predicting no change, and those with a gap of over 6 eV were about 1.2 eV off. The work and the dipole are unchecked. About a fifth of the library was added after this comparison: most of its magnets, ordered alloys and semimetals, every crystal of over 24 atoms, and those with Pr, Nd or a noble gas.", "properties": {"valence offset": {"bar": "missed, with a mean error in a change of 0.92 eV, against a bar of 0.35 and 1.76 for predicting no change", "least_change_taken_as_resolved": "0.95 eV"}, "conduction offset": {"bar": "missed, with a mean error in a change of 0.70 eV, against a bar of 0.35 and 1.42 for predicting no change", "least_change_taken_as_resolved": "0.95 eV"}}}, "warnings": ["Nothing tests how far the two crystals would react in time, or whether this interface could be grown. Other faces, endings or oxygen contents can give very different values."], "substrate": {"formula": "BaCO3", "space_group": "Pnma", "lattice_lengths_A": [6.271, 5.323, 8.919], "face": "(001)", "cells_in_the_ending": 1, "outer_planes_before_relaxing": "BaO, O₂ at 0.9 Å, C₂ at 1.5 Å, O₂ at 2.1 Å", "on_the_relaxed_bare_face": "each element's outermost atom lies at a depth of 0.0 Å for O, 0.1 Å for Ba and 1.3 Å for C", "hse06_gap_eV": 6.26, "r2scan_rvv10_gap_without_spin_orbit_coupling_eV": 4.91, "spin_orbit_coupling_included": true, "bare_ionisation_energy_eV": 5.48, "bare_electron_affinity_eV": -0.79}, "film": {"formula": "SnS2", "space_group": "P-3m1", "lattice_lengths_A": [3.664, 3.664, 5.928], "face": "(0001)", "cells_in_the_ending": 1, "outer_planes_before_relaxing": "S, Sn at 1.5 Å, S at 2.9 Å", "on_the_relaxed_bare_face": "each element's outermost atom lies at a depth of 0.0 Å for S and 1.5 Å for Sn", "note": "The lattice lengths are the unstrained crystal's, and the bare levels the strained film's.", "hse06_gap_eV": 2.28, "r2scan_rvv10_gap_without_spin_orbit_coupling_eV": 1.69, "spin_orbit_coupling_included": true, "bare_ionisation_energy_eV": 7.23, "bare_electron_affinity_eV": 4.95}, "fit": "6 cells of SnS₂(0001) on 2 of BaCO₃(001), with [1-100] along [100], in 66.8 Å² and 172 atoms; the film is strained by −1.2% and −3.1% in the plane and +2.4% along its normal", "values": {"valence_offset_eV": -0.9, "conduction_offset_eV": -4.88, "work_of_separation_J_per_m2": 0.24, "shortest_distance_across_A": 3.18, "interface_dipole_eV": 0.86, "alignment": "staggered (type II), with the lower conduction edge in SnS₂ and the higher valence edge in BaCO₃"}, "standard_errors": {}, "definitions": {"valence_offset_eV": "The film's valence edge less the substrate's.", "conduction_offset_eV": "The film's conduction edge less the substrate's.", "work_of_separation_J_per_m2": "The energy to part the interface into two relaxed slabs, with the film still strained.", "shortest_distance_across_A": "The shortest distance between an atom of the substrate and one of the film.", "interface_dipole_eV": "How far joining raises the film's levels against the substrate's, from where a common vacuum level puts them."}, "search": ["the learned potential PET-MAD, with D3's dispersion, relaxed 32 placings, and has a work of separation of 0.39 J/m² for this one", "BaCO₃ ends, before relaxing and in one cell of its face, in BaO, O₂ at 0.9 Å, C₂ at 1.5 Å, O₂ at 2.1 Å", "SnS₂ ends, before relaxing and in one cell of its face, in S, Sn at 1.5 Å, S at 2.9 Å"], "other_endings": [], "bonding": "shortest distance across 3.18 Å (S–O, the film's atom first); contacts within 1.17 times their covalent radii and 0.7 Å of both atoms' shortest: S–Ba 6.0 per nm² at 3.40–3.70 Å", "structure": {"cell_A": [[0.0, 6.271, 0.0], [-10.646, 0.0, 0.0], [0.0, 0.0, 60.48]], "symbols": "Ba O O O C C O O O Ba Ba O O O C C O O O Ba Ba O O O C C O O O Ba Ba O O O C C O O O Ba Ba O O O C C O O O Ba Ba O O O C C O O O Ba Ba O O O C C O O O Ba Ba O O O C C O O O Ba Ba O O O C C O O O Ba Ba O O O C C O O O Ba S Sn S S Sn S S Sn S S Sn S S Sn S S Sn S S Sn S S Sn S S Sn S S Sn S S Sn S S Sn S S Sn S S Sn S S Sn S S Sn S S Sn S S Sn S S Sn S S Sn S S Sn S S Sn S S Sn S S Sn S", "substrate_atoms": 100, "positions_from_the_learned_potential_A": [[-3.99, 1.69, 7.99], [-1.33, 0.77, 7.9], [-0.21, 3.61, 8.77], [-2.46, 3.62, 8.76], [-1.33, 0.59, 9.16], [-1.33, 3.67, 9.38], [-0.22, 0.53, 9.82], [-2.44, 0.54, 9.82], [-1.33, 3.78, 10.68], [-3.99, 4.75, 10.79], [-1.33, 1.55, 12.26], [-3.99, 2.55, 12.42], [-5.11, 5.74, 13.16], [-2.87, 5.74, 13.16], [-3.99, 2.61, 13.7], [-3.99, 5.74, 13.81], [-5.11, 2.61, 14.35], [-2.87, 2.61, 14.35], [-3.99, 5.69, 15.1], [-1.33, 4.68, 15.24], [-3.99, 1.59, 16.73], [-1.33, 0.58, 16.87], [-0.21, 3.66, 17.62], [-2.45, 3.66, 17.62], [-1.33, 0.53, 18.16], [-1.33, 3.66, 18.27], [-0.21, 0.53, 18.81], [-2.45, 0.53, 18.81], [-1.33, 3.71, 19.56], [-3.99, 4.73, 19.7], [-1.33, 1.54, 21.19], [-3.99, 2.56, 21.33], [-5.11, 5.74, 22.08], [-2.87, 5.74, 22.08], [-3.99, 2.61, 22.62], [-3.99, 5.74, 22.73], [-5.11, 2.61, 23.27], [-2.87, 2.61, 23.27], [-3.99, 5.69, 24.01], [-1.33, 4.69, 24.22], [-3.99, 1.61, 25.7], [-1.33, 0.65, 25.76], [-0.22, 3.68, 26.58], [-2.45, 3.7, 26.57], [-1.33, 0.52, 27.06], [-1.34, 3.74, 27.24], [-0.21, 0.46, 27.67], [-2.45, 0.48, 27.67], [-1.34, 3.91, 28.5], [-4.0, 4.8, 28.54], [-9.31, 1.69, 7.99], [-6.66, 0.77, 7.9], [-5.53, 3.61, 8.77], [-7.78, 3.62, 8.76], [-6.65, 0.59, 9.16], [-6.66, 3.67, 9.38], [-5.54, 0.53, 9.82], [-7.77, 0.54, 9.82], [-6.66, 3.78, 10.68], [-9.32, 4.75, 10.79], [-6.65, 1.55, 12.26], [-9.32, 2.55, 12.42], [-10.44, 5.74, 13.16], [-8.19, 5.74, 13.16], [-9.31, 2.61, 13.7], [-9.31, 5.74, 13.81], [-10.44, 2.61, 14.35], [-8.19, 2.61, 14.35], [-9.31, 5.69, 15.1], [-6.65, 4.68, 15.24], [-9.31, 1.59, 16.73], [-6.65, 0.58, 16.87], [-5.53, 3.66, 17.62], [-7.77, 3.66, 17.62], [-6.65, 0.53, 18.16], [-6.65, 3.66, 18.27], [-5.53, 0.53, 18.81], [-7.77, 0.53, 18.81], [-6.65, 3.71, 19.56], [-9.31, 4.73, 19.7], [-6.65, 1.54, 21.19], [-9.31, 2.56, 21.33], [-10.44, 5.74, 22.08], [-8.19, 5.74, 22.08], [-9.31, 2.61, 22.62], [-9.31, 5.74, 22.73], [-10.44, 2.61, 23.27], [-8.19, 2.61, 23.27], [-9.31, 5.69, 24.01], [-6.65, 4.69, 24.22], [-9.32, 1.6, 25.7], [-6.66, 0.65, 25.76], [-5.53, 3.69, 26.58], [-7.76, 3.68, 26.58], [-6.66, 0.51, 27.06], [-6.65, 3.73, 27.25], [-5.53, 0.46, 27.67], [-7.78, 0.46, 27.68], [-6.65, 3.87, 28.51], [-9.31, 4.78, 28.52], [-4.66, 5.08, 52.58], [-2.89, 4.03, 51.09], [-2.89, 6.12, 49.6], [-4.67, 5.05, 46.56], [-2.9, 4.0, 45.07], [-2.9, 6.09, 43.57], [-4.67, 5.05, 40.49], [-2.9, 4.0, 39.0], [-2.9, 6.09, 37.5], [-4.69, 5.01, 34.46], [-2.89, 3.96, 33.02], [-2.87, 6.06, 31.52], [-8.21, 5.08, 52.58], [-6.44, 4.03, 51.09], [-6.44, 6.12, 49.6], [-8.22, 5.05, 46.56], [-6.45, 4.0, 45.07], [-6.45, 6.09, 43.57], [-8.22, 5.05, 40.49], [-6.45, 4.0, 39.0], [-6.45, 6.09, 37.5], [-8.19, 5.02, 34.47], [-6.44, 3.99, 32.94], [-6.45, 6.06, 31.44], [-6.44, 1.94, 52.58], [-4.66, 0.89, 51.09], [-4.67, 2.98, 49.6], [-6.44, 1.91, 46.56], [-4.67, 0.86, 45.07], [-4.67, 2.95, 43.57], [-6.44, 1.91, 40.49], [-4.67, 0.86, 39.0], [-4.67, 2.95, 37.5], [-6.44, 1.9, 34.44], [-4.67, 0.82, 32.98], [-4.65, 2.92, 31.47], [-1.11, 5.08, 52.58], [-9.99, 4.03, 51.09], [-9.99, 6.12, 49.6], [-1.12, 5.05, 46.56], [-9.99, 4.0, 45.07], [-9.99, 6.09, 43.57], [-1.12, 5.05, 40.49], [-9.99, 4.0, 39.0], [-9.99, 6.09, 37.5], [-1.13, 5.02, 34.51], [-9.99, 3.96, 33.05], [-10.01, 6.05, 31.54], [-9.99, 1.94, 52.58], [-8.21, 0.89, 51.09], [-8.21, 2.98, 49.6], [-9.99, 1.91, 46.56], [-8.22, 0.86, 45.07], [-8.22, 2.95, 43.57], [-9.99, 1.91, 40.49], [-8.22, 0.86, 39.0], [-8.22, 2.95, 37.5], [-9.96, 1.87, 34.52], [-8.21, 0.83, 32.99], [-8.25, 2.93, 31.48], [-2.89, 1.94, 52.58], [-1.11, 0.89, 51.09], [-1.12, 2.98, 49.6], [-2.9, 1.91, 46.56], [-1.12, 0.86, 45.07], [-1.12, 2.95, 43.57], [-2.9, 1.91, 40.49], [-1.12, 0.86, 39.0], [-1.12, 2.95, 37.5], [-2.92, 1.87, 34.5], [-1.12, 0.85, 33.06], [-1.11, 2.9, 31.54]], "relaxed_positions_A": [[-3.99, 1.69, 7.99], [-1.33, 0.77, 7.9], [-0.21, 3.61, 8.77], [-2.46, 3.62, 8.76], [-1.33, 0.59, 9.16], [-1.33, 3.67, 9.38], [-0.22, 0.53, 9.82], [-2.44, 0.54, 9.82], [-1.33, 3.78, 10.68], [-3.99, 4.75, 10.79], [-1.33, 1.55, 12.26], [-3.99, 2.55, 12.42], [-5.11, 5.74, 13.16], [-2.87, 5.74, 13.16], [-3.99, 2.61, 13.7], [-3.99, 5.74, 13.81], [-5.11, 2.61, 14.35], [-2.87, 2.61, 14.35], [-3.99, 5.69, 15.1], [-1.33, 4.68, 15.24], [-3.99, 1.59, 16.73], [-1.33, 0.58, 16.87], [-0.21, 3.66, 17.62], [-2.45, 3.66, 17.62], [-1.33, 0.53, 18.16], [-1.33, 3.66, 18.27], [-0.21, 0.53, 18.81], [-2.45, 0.53, 18.81], [-1.33, 3.71, 19.56], [-3.99, 4.73, 19.7], [-1.33, 1.54, 21.19], [-3.99, 2.56, 21.33], [-5.11, 5.74, 22.08], [-2.87, 5.74, 22.08], [-3.99, 2.61, 22.62], [-3.99, 5.74, 22.73], [-5.11, 2.61, 23.27], [-2.87, 2.61, 23.27], [-3.99, 5.69, 24.02], [-1.33, 4.69, 24.17], [-3.99, 1.61, 25.65], [-1.33, 0.61, 25.79], [-0.22, 3.67, 26.57], [-2.45, 3.69, 26.57], [-1.33, 0.53, 27.09], [-1.34, 3.73, 27.23], [-0.21, 0.49, 27.7], [-2.45, 0.5, 27.71], [-1.34, 3.89, 28.5], [-4.0, 4.8, 28.46], [-9.31, 1.69, 7.99], [-6.66, 0.77, 7.9], [-5.53, 3.61, 8.77], [-7.78, 3.62, 8.76], [-6.65, 0.59, 9.16], [-6.66, 3.67, 9.38], [-5.54, 0.53, 9.82], [-7.77, 0.54, 9.82], [-6.66, 3.78, 10.68], [-9.32, 4.75, 10.79], [-6.65, 1.55, 12.26], [-9.32, 2.55, 12.42], [-10.44, 5.74, 13.16], [-8.19, 5.74, 13.16], [-9.31, 2.61, 13.7], [-9.31, 5.74, 13.81], [-10.44, 2.61, 14.35], [-8.19, 2.61, 14.35], [-9.31, 5.69, 15.1], [-6.65, 4.68, 15.24], [-9.31, 1.59, 16.73], [-6.65, 0.58, 16.87], [-5.53, 3.66, 17.62], [-7.77, 3.66, 17.62], [-6.65, 0.53, 18.16], [-6.65, 3.66, 18.27], [-5.53, 0.53, 18.81], [-7.77, 0.53, 18.81], [-6.65, 3.71, 19.56], [-9.31, 4.73, 19.7], [-6.65, 1.54, 21.19], [-9.31, 2.56, 21.33], [-10.44, 5.74, 22.08], [-8.19, 5.74, 22.08], [-9.31, 2.61, 22.62], [-9.31, 5.74, 22.73], [-10.44, 2.61, 23.27], [-8.19, 2.61, 23.27], [-9.31, 5.69, 24.02], [-6.65, 4.69, 24.17], [-9.32, 1.6, 25.65], [-6.66, 0.61, 25.79], [-5.53, 3.68, 26.58], [-7.76, 3.67, 26.57], [-6.66, 0.53, 27.09], [-6.65, 3.72, 27.24], [-5.53, 0.5, 27.71], [-7.78, 0.49, 27.71], [-6.65, 3.87, 28.5], [-9.31, 4.77, 28.45], [-4.66, 5.06, 52.63], [-2.89, 4.01, 51.13], [-2.89, 6.1, 49.64], [-4.67, 5.03, 46.6], [-2.89, 3.98, 45.11], [-2.89, 6.07, 43.61], [-4.67, 5.03, 40.53], [-2.89, 3.98, 39.04], [-2.89, 6.07, 37.54], [-4.69, 5.02, 34.44], [-2.89, 3.96, 32.99], [-2.87, 6.06, 31.5], [-8.21, 5.06, 52.63], [-6.43, 4.01, 51.13], [-6.44, 6.1, 49.64], [-8.22, 5.03, 46.6], [-6.44, 3.98, 45.11], [-6.44, 6.07, 43.61], [-8.22, 5.03, 40.53], [-6.44, 3.98, 39.04], [-6.44, 6.07, 37.54], [-8.19, 5.02, 34.45], [-6.44, 3.98, 32.91], [-6.44, 6.07, 31.43], [-6.43, 1.92, 52.63], [-4.66, 0.88, 51.13], [-4.66, 2.97, 49.64], [-6.44, 1.89, 46.6], [-4.67, 0.85, 45.11], [-4.67, 2.94, 43.61], [-6.44, 1.89, 40.53], [-4.67, 0.85, 39.04], [-4.67, 2.94, 37.54], [-6.44, 1.9, 34.42], [-4.67, 0.82, 32.95], [-4.64, 2.92, 31.46], [-1.11, 5.06, 52.63], [-9.98, 4.01, 51.13], [-9.98, 6.1, 49.64], [-1.12, 5.03, 46.6], [-9.99, 3.98, 45.11], [-9.99, 6.07, 43.61], [-1.12, 5.03, 40.53], [-9.99, 3.98, 39.04], [-9.99, 6.07, 37.54], [-1.12, 5.03, 34.49], [-9.99, 3.96, 33.02], [-10.01, 6.06, 31.52], [-9.98, 1.92, 52.63], [-8.21, 0.88, 51.13], [-8.21, 2.97, 49.64], [-9.99, 1.89, 46.6], [-8.22, 0.85, 45.11], [-8.22, 2.94, 43.61], [-9.99, 1.89, 40.53], [-8.22, 0.85, 39.04], [-8.22, 2.94, 37.54], [-9.97, 1.87, 34.5], [-8.21, 0.83, 32.96], [-8.24, 2.92, 31.46], [-2.88, 1.92, 52.63], [-1.11, 0.88, 51.13], [-1.11, 2.97, 49.64], [-2.89, 1.89, 46.6], [-1.12, 0.85, 45.11], [-1.12, 2.94, 43.61], [-2.89, 1.89, 40.53], [-1.12, 0.85, 39.04], [-1.12, 2.94, 37.54], [-2.92, 1.88, 34.48], [-1.12, 0.85, 33.02], [-1.11, 2.91, 31.51]], "largest_force_eV_per_A": 0.013}, "run_times": ["structure search with the learned potential PET-MAD and D3 (172 atoms): 365 s on 16 vCPUs (Intel Xeon).", "r²SCAN+rVV10 potentials and edges of a bulk crystal in our DFT code, 2 runs (3 to 20 atoms): 4 to 6 s each on 16 vCPUs (AMD EPYC).", "HSE06 band edges of a bulk crystal in our DFT code, 2 runs (3 to 20 atoms): 7 to 8 s each on 16 vCPUs (AMD EPYC, Intel Xeon).", "r²SCAN+rVV10 relaxation of a slab in our DFT code, 3 runs (72 to 172 atoms): 50 to 934 s each on 16 vCPUs (AMD EPYC, Intel Xeon).", "r²SCAN+rVV10 single point of a slab in our DFT code, 3 runs (72 to 172 atoms): 34 to 177 s each on 16 vCPUs (AMD EPYC, Intel Xeon)."]}